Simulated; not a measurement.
{"material": "P3m1 CuScS₂(11-20) on R-3m CuRhO₂(01-12)", "family": "junctions of semiconductors and insulators", "design": {"substrate": "CuRhO2", "film": "CuScS2", "fit": 1}, "method": "One abrupt interface between two stoichiometric slabs in vacuum, at 0 K, with the film strained to the substrate. Indices are on the axes of each space group's standard setting. Each crystal was relaxed beforehand in r²SCAN+rVV10 in VASP. The learned potential PET-MAD ranked its faces and endings, and with D3 chose the arrangement, and but for magnetic metals and some other magnets set the film's thinning and inner displacements and each slab's far face, which DFT holds as they are. r²SCAN+rVV10 in our DFT code (PAW, 480 eV, dipole correction) relaxed up to 6 Å on each side of the interface, and the same atoms of each slab alone, for up to three pairs of endings. The values are those of the pair with the highest work of separation less the cost of its two cuts, which is the potential's less what the bare slabs gain in DFT. Band edges are those of the unstrained bulk crystals in HSE06, plus any spin–orbit shift from r²SCAN in VASP, lined up by the atoms' potentials in each slab's middle, and followed to the interface along any field there.", "check_against_measurements": {"summary": "The valence offsets were compared with published measurements on 103 pairs, whatever face was measured, and the conduction offsets on 40, many of them derived from measured gaps. They were 0.91 and 0.93 eV off (root mean square). Half of the valence offsets were within 0.38 eV, but 19 missed by over 1 eV, and the worst by 3.9 eV. Sorted afterwards, those with a face that is said to be made neutral by a partly filled plane, or with a warning of a field, did no better than predicting no change, and those with a gap of over 6 eV were about 1.2 eV off. The work and the dipole are unchecked. About a fifth of the library was added after this comparison: most of its magnets, ordered alloys and semimetals, every crystal of over 24 atoms, and those with Pr, Nd or a noble gas.", "properties": {"valence offset": {"bar": "missed, with a mean error in a change of 0.92 eV, against a bar of 0.35 and 1.76 for predicting no change", "least_change_taken_as_resolved": "0.95 eV"}, "conduction offset": {"bar": "missed, with a mean error in a change of 0.70 eV, against a bar of 0.35 and 1.42 for predicting no change", "least_change_taken_as_resolved": "0.95 eV"}}}, "known_limit": "Our DFT code often warns that a k-mesh, which is shifted off Γ, lacks the crystal's symmetry. For 107 bulk crystals with that warning, the HSE06 gaps were within 0.1 eV of VASP's. Its effect on the slabs is untested.", "warnings": ["Nothing tests how far the two crystals would react in time, or whether this interface could be grown. Other faces, endings or oxygen contents can give very different values."], "caution": "Some of these results are doubtful; see the notes after them.", "substrate": {"formula": "CuRhO2", "space_group": "R-3m", "lattice_lengths_A": [3.072, 3.072, 17.074], "face": "(01-12)", "cells_in_the_ending": 1, "outer_planes_before_relaxing": "O, CuRh at 0.5 Å, O at 1.1 Å, O at 2.5 Å", "on_the_relaxed_bare_face": "each element's outermost atom lies at a depth of 0.0 Å for O, 0.5 Å for Rh and 0.6 Å for Cu", "hse06_gap_eV": 2.29, "r2scan_rvv10_gap_without_spin_orbit_coupling_eV": 1.0, "spin_orbit_coupling_included": true, "bare_ionisation_energy_eV": 5.81, "bare_electron_affinity_eV": 3.52}, "film": {"formula": "CuScS2", "space_group": "P3m1", "lattice_lengths_A": [3.725, 3.725, 5.982], "face": "(11-20)", "cells_in_the_ending": 1, "outer_planes_before_relaxing": "CuScS₂, CuScS₂ at 1.9 Å", "on_the_relaxed_bare_face": "each element's outermost atom lies at a depth of 0.0 Å for S, 0.5 Å for Sc and 0.7 Å for Cu", "note": "The lattice lengths are the unstrained crystal's, and the bare levels the strained film's.", "hse06_gap_eV": 1.85, "r2scan_rvv10_gap_without_spin_orbit_coupling_eV": 1.05, "spin_orbit_coupling_included": true, "bare_ionisation_energy_eV": 5.5, "bare_electron_affinity_eV": 3.65}, "fit": "1 cell of CuScS₂(11-20) on 2 of CuRhO₂(01-12), with [0001] along [01-1-1], in 36.6 Å² and 120 atoms; the film is strained by −0.4% and −4.8% in the plane and +2.2% along its normal", "values": {"valence_offset_eV": 0.38, "conduction_offset_eV": -0.06, "work_of_separation_J_per_m2": 1.37, "shortest_distance_across_A": 2.0, "interface_dipole_eV": 0.07, "alignment": "between types I and II, as the two conduction edges are nearly level"}, "standard_errors": {}, "definitions": {"valence_offset_eV": "The film's valence edge less the substrate's.", "conduction_offset_eV": "The film's conduction edge less the substrate's.", "work_of_separation_J_per_m2": "The energy to part the interface into two relaxed slabs, with the film still strained.", "shortest_distance_across_A": "The shortest distance between an atom of the substrate and one of the film.", "interface_dipole_eV": "How far joining raises the film's levels against the substrate's, from where a common vacuum level puts them."}, "search": ["the learned potential PET-MAD, with D3's dispersion, relaxed 32 placings, and has a work of separation of 1.52 J/m² for this one", "CuRhO₂ ends, before relaxing and in one cell of its face, in O, CuRh at 0.5 Å, O at 1.1 Å, O at 2.5 Å", "CuScS₂ ends, before relaxing and in one cell of its face, in CuScS₂, CuScS₂ at 1.9 Å"], "other_endings": [], "bonding": "shortest distance across 2.00 Å (Sc–O, the film's atom first); contacts within 1.17 times their covalent radii and 0.7 Å of both atoms' shortest: Sc–O 2.7 per nm² at 2.00 Å, S–Cu 2.7 per nm² at 2.33 Å, S–Rh 2.7 per nm² at 2.36 Å, Cu–Rh 2.7 per nm² at 2.57 Å", "structure": {"cell_A": [[0.0, 5.961, 0.0], [-6.144, 0.0, 0.0], [0.0, 0.0, 57.6]], "symbols": "O Cu Rh O O Cu Rh O O Cu Rh O O Cu Rh O O Cu Rh O O Cu Rh O O Cu Rh O O Cu Rh O O Cu Rh O O Cu Rh O O Cu Rh O O Cu Rh O O Cu Rh O O Cu Rh O O Cu Rh O O Cu Rh O O Cu Rh O O Cu Rh O Cu Sc S S Cu Sc S S Cu Sc S S Cu Sc S S Cu Sc S S Cu Sc S S Cu Sc S S Cu Sc S S Cu Sc S S Cu Sc S S Cu Sc S S Cu Sc S S", "substrate_atoms": 72, "positions_from_the_learned_potential_A": [[-3.08, 1.34, 6.71], [-3.08, 5.63, 7.37], [-1.54, 2.52, 7.18], [-3.08, 3.83, 7.7], [-1.54, 2.16, 9.14], [-1.53, 0.38, 9.6], [-3.07, 3.39, 9.69], [-1.54, 4.62, 10.24], [-3.07, 2.96, 11.7], [-3.07, 1.21, 12.25], [-1.54, 4.19, 12.25], [-3.07, 5.43, 12.79], [-1.54, 3.75, 14.24], [-1.54, 2.0, 14.79], [-3.07, 4.98, 14.79], [-1.54, 0.26, 15.33], [-3.07, 4.54, 16.78], [-3.07, 2.8, 17.33], [-1.54, 5.78, 17.33], [-3.07, 1.05, 17.87], [-1.54, 5.33, 19.32], [-1.54, 3.59, 19.87], [-3.07, 0.61, 19.87], [-1.54, 1.84, 20.41], [-0.0, 0.16, 21.86], [-3.07, 4.38, 22.41], [-1.54, 1.4, 22.41], [-3.07, 2.63, 22.95], [-1.53, 0.97, 24.4], [-1.57, 5.17, 24.84], [-3.07, 2.2, 24.94], [-1.55, 3.44, 25.34], [-6.14, 1.8, 26.95], [-3.05, 0.03, 27.22], [-1.52, 3.01, 27.54], [-3.08, 4.31, 27.9], [-0.0, 1.34, 6.71], [-0.0, 5.63, 7.37], [-4.61, 2.52, 7.18], [-0.0, 3.83, 7.7], [-4.61, 2.16, 9.14], [-4.61, 0.38, 9.6], [-0.0, 3.39, 9.69], [-4.61, 4.62, 10.24], [-6.14, 2.96, 11.7], [-6.14, 1.21, 12.25], [-4.61, 4.19, 12.25], [-6.14, 5.43, 12.79], [-4.61, 3.75, 14.24], [-4.61, 2.0, 14.79], [-6.14, 4.98, 14.79], [-4.61, 0.26, 15.33], [-6.14, 4.54, 16.78], [-6.14, 2.8, 17.33], [-4.61, 5.78, 17.33], [-6.14, 1.05, 17.87], [-4.61, 5.33, 19.32], [-4.61, 3.59, 19.87], [-6.14, 0.61, 19.87], [-4.61, 1.84, 20.41], [-3.07, 0.16, 21.86], [-6.14, 4.38, 22.41], [-4.61, 1.4, 22.41], [-6.14, 2.63, 22.95], [-4.61, 0.95, 24.41], [-4.57, 5.17, 24.93], [-0.0, 2.21, 24.94], [-4.59, 3.42, 25.46], [-3.05, 1.81, 26.95], [-0.05, 0.06, 27.53], [-4.63, 3.04, 27.5], [-0.01, 4.23, 27.63], [-3.48, 1.79, 50.15], [-5.97, 4.48, 50.4], [-3.99, 5.75, 50.89], [-1.77, 3.05, 50.81], [-0.96, 2.15, 48.89], [-2.91, 4.51, 48.99], [-0.83, 5.88, 48.71], [-4.91, 2.89, 48.79], [-3.95, 2.06, 46.88], [-5.95, 4.47, 46.85], [-3.86, 5.8, 46.93], [-1.85, 2.94, 46.9], [-0.89, 2.09, 45.01], [-2.88, 4.48, 45.01], [-0.8, 5.83, 45.01], [-4.92, 2.92, 45.01], [-3.96, 2.09, 43.1], [-5.96, 4.48, 43.1], [-3.88, 5.83, 43.1], [-1.85, 2.92, 43.1], [-0.89, 2.09, 41.2], [-2.88, 4.48, 41.2], [-0.8, 5.83, 41.2], [-4.92, 2.92, 41.2], [-3.96, 2.09, 39.3], [-5.96, 4.48, 39.3], [-3.88, 5.83, 39.3], [-1.85, 2.92, 39.29], [-0.89, 2.09, 37.39], [-2.88, 4.48, 37.39], [-0.8, 5.83, 37.39], [-4.92, 2.92, 37.39], [-3.96, 2.09, 35.49], [-5.96, 4.48, 35.49], [-3.88, 5.83, 35.49], [-1.85, 2.92, 35.49], [-0.86, 2.04, 33.65], [-2.89, 4.49, 33.58], [-0.77, 5.8, 33.58], [-4.92, 2.93, 33.59], [-3.93, 2.04, 31.71], [-5.97, 4.52, 31.55], [-3.87, 5.79, 31.67], [-1.84, 2.92, 31.79], [-0.93, 2.18, 29.9], [-2.84, 4.34, 29.88], [-0.92, 5.93, 29.8], [-4.92, 2.83, 29.84]], "relaxed_positions_A": [[-3.08, 1.34, 6.71], [-3.08, 5.63, 7.37], [-1.54, 2.52, 7.18], [-3.08, 3.83, 7.7], [-1.54, 2.16, 9.14], [-1.53, 0.38, 9.6], [-3.07, 3.39, 9.69], [-1.54, 4.62, 10.24], [-3.07, 2.96, 11.7], [-3.07, 1.21, 12.25], [-1.54, 4.19, 12.25], [-3.07, 5.43, 12.79], [-1.54, 3.75, 14.24], [-1.54, 2.0, 14.79], [-3.07, 4.98, 14.79], [-1.54, 0.26, 15.33], [-3.07, 4.54, 16.78], [-3.07, 2.8, 17.33], [-1.54, 5.78, 17.33], [-3.07, 1.05, 17.87], [-1.54, 5.33, 19.32], [-1.54, 3.59, 19.87], [-3.07, 0.61, 19.87], [-1.54, 1.84, 20.41], [0.0, 0.16, 21.86], [-3.07, 4.38, 22.41], [-1.54, 1.4, 22.41], [-3.07, 2.63, 22.95], [-1.53, 0.97, 24.39], [-1.58, 5.16, 24.82], [-3.07, 2.21, 24.94], [-1.56, 3.44, 25.36], [-6.12, 1.81, 26.97], [-3.07, 0.05, 27.23], [-1.49, 3.05, 27.54], [-3.05, 4.34, 27.88], [-0.0, 1.34, 6.71], [-0.0, 5.63, 7.37], [-4.61, 2.52, 7.18], [-0.0, 3.83, 7.7], [-4.61, 2.16, 9.14], [-4.61, 0.38, 9.6], [-0.0, 3.39, 9.69], [-4.61, 4.62, 10.24], [-6.14, 2.96, 11.7], [-6.14, 1.21, 12.25], [-4.61, 4.19, 12.25], [-6.14, 5.43, 12.79], [-4.61, 3.75, 14.24], [-4.61, 2.0, 14.79], [-6.14, 4.98, 14.79], [-4.61, 0.26, 15.33], [-6.14, 4.54, 16.78], [-6.14, 2.8, 17.33], [-4.61, 5.78, 17.33], [-6.14, 1.05, 17.87], [-4.61, 5.33, 19.32], [-4.61, 3.59, 19.87], [-6.14, 0.61, 19.87], [-4.61, 1.84, 20.41], [-3.07, 0.16, 21.86], [-6.14, 4.38, 22.41], [-4.61, 1.4, 22.41], [-6.14, 2.63, 22.95], [-4.61, 0.96, 24.41], [-4.57, 5.17, 24.91], [-0.0, 2.21, 24.95], [-4.59, 3.43, 25.47], [-3.05, 1.82, 26.95], [-0.03, 0.08, 27.65], [-4.6, 3.07, 27.51], [0.01, 4.25, 27.59], [-3.47, 1.77, 50.16], [-5.96, 4.46, 50.41], [-3.98, 5.74, 50.9], [-1.76, 3.04, 50.82], [-0.95, 2.13, 48.9], [-2.9, 4.49, 49.0], [-0.82, 5.86, 48.72], [-4.9, 2.88, 48.8], [-3.94, 2.04, 46.89], [-5.94, 4.45, 46.86], [-3.84, 5.78, 46.94], [-1.84, 2.93, 46.91], [-0.88, 2.08, 45.02], [-2.87, 4.46, 45.02], [-0.79, 5.81, 45.02], [-4.9, 2.91, 45.02], [-3.95, 2.08, 43.11], [-5.94, 4.46, 43.11], [-3.86, 5.81, 43.11], [-1.83, 2.91, 43.11], [-0.88, 2.08, 41.21], [-2.87, 4.46, 41.21], [-0.79, 5.81, 41.21], [-4.9, 2.91, 41.21], [-3.95, 2.08, 39.31], [-5.94, 4.46, 39.31], [-3.86, 5.81, 39.31], [-1.83, 2.91, 39.3], [-0.88, 2.08, 37.4], [-2.87, 4.46, 37.4], [-0.79, 5.81, 37.4], [-4.9, 2.91, 37.4], [-3.95, 2.08, 35.5], [-5.94, 4.46, 35.5], [-3.86, 5.81, 35.5], [-1.83, 2.91, 35.5], [-0.85, 2.04, 33.66], [-2.86, 4.46, 33.61], [-0.75, 5.79, 33.58], [-4.9, 2.9, 33.58], [-3.93, 2.03, 31.69], [-5.92, 4.45, 31.61], [-3.83, 5.77, 31.67], [-1.83, 2.89, 31.79], [-0.92, 2.15, 29.88], [-2.82, 4.32, 29.87], [-0.84, 5.9, 29.82], [-4.91, 2.8, 29.83]], "largest_force_eV_per_A": 0.042}, "notes_on_the_results": {"warnings": ["In the slab of CuScS₂, the elements' potentials have shifted from the bulk's by amounts that differ by 0.33 eV, and their mean places its edges.", "The joined cell has next to no gap in r²SCAN, so the offsets depend on how the states there are filled."]}, "run_times": ["structure search with the learned potential PET-MAD and D3 (120 atoms): 292 s on 16 vCPUs (AMD EPYC).", "r²SCAN+rVV10 potentials and edges of a bulk crystal in our DFT code, 2 runs (4 atoms): 6 to 7 s each on 16 vCPUs (AMD EPYC).", "HSE06 band edges of a bulk crystal in our DFT code, 2 runs (4 atoms): 7 to 11 s each on 16 vCPUs (AMD EPYC, Intel Xeon).", "r²SCAN+rVV10 relaxation of a slab in our DFT code, 3 runs (48 to 120 atoms): 67 to 998 s each on 16 vCPUs (AMD EPYC).", "r²SCAN+rVV10 single point of a slab in our DFT code, 3 runs (48 to 120 atoms): 25 to 214 s each on 16 vCPUs (AMD EPYC, Intel Xeon)."]}